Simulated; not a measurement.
{"material": "I-42d MgGeAs₂(001) on I-42m Cu₂CdGeTe₄(001)", "family": "junctions of semiconductors and insulators", "design": {"substrate": "Cu2CdGeTe4", "film": "MgGeAs2", "fit": 1}, "method": "One abrupt interface between two stoichiometric slabs in vacuum, at 0 K, with the film strained to the substrate. Indices are on the axes of each space group's standard setting. Each crystal was relaxed beforehand in r²SCAN+rVV10 in VASP. The learned potential PET-MAD ranked its faces and endings, and with D3 chose the arrangement, and but for magnetic metals and some other magnets set the film's thinning and inner displacements and each slab's far face, which DFT holds as they are. r²SCAN+rVV10 in our DFT code (PAW, 480 eV, dipole correction) relaxed up to 6 Å on each side of the interface, and the same atoms of each slab alone, for up to three pairs of endings. The values are those of the pair with the highest work of separation less the cost of its two cuts, which is the potential's less what the bare slabs gain in DFT. Band edges are those of the unstrained bulk crystals in HSE06, plus any spin–orbit shift from r²SCAN in VASP, lined up by the atoms' potentials in each slab's middle, and followed to the interface along any field there.", "check_against_measurements": {"summary": "The valence offsets were compared with published measurements on 103 pairs, whatever face was measured, and the conduction offsets on 40, many of them derived from measured gaps. They were 0.91 and 0.93 eV off (root mean square). Half of the valence offsets were within 0.38 eV, but 19 missed by over 1 eV, and the worst by 3.9 eV. Sorted afterwards, those with a face that is said to be made neutral by a partly filled plane, or with a warning of a field, did no better than predicting no change, and those with a gap of over 6 eV were about 1.2 eV off. The work and the dipole are unchecked. About a fifth of the library was added after this comparison: most of its magnets, ordered alloys and semimetals, every crystal of over 24 atoms, and those with Pr, Nd or a noble gas.", "properties": {"valence offset": {"bar": "missed, with a mean error in a change of 0.92 eV, against a bar of 0.35 and 1.76 for predicting no change", "least_change_taken_as_resolved": "0.95 eV"}, "conduction offset": {"bar": "missed, with a mean error in a change of 0.70 eV, against a bar of 0.35 and 1.42 for predicting no change", "least_change_taken_as_resolved": "0.95 eV"}}}, "warnings": ["Spin–orbit coupling may close or invert Cu₂CdGeTe₄'s gap, which these edges don't allow for, so they may be out by a few tenths of an eV.", "Nothing tests how far the two crystals would react in time, or whether this interface could be grown. Other faces, endings or oxygen contents can give very different values."], "caution": "Some of these results are doubtful; see the notes after them.", "substrate": {"formula": "Cu2CdGeTe4", "space_group": "I-42m", "lattice_lengths_A": [6.153, 6.153, 11.938], "face": "(001)", "cells_in_the_ending": 1, "outer_planes_before_relaxing": "Cu, Te₂ at 1.3 Å, CdGe at 3.0 Å (the cut goes through a plane of Cu₂, and leaves it partly filled, with Cu)", "on_the_relaxed_bare_face": "each element's outermost atom lies at a depth of 0.0 Å for Cu, 0.1 Å for Te, 1.6 Å for Cd and 1.8 Å for Ge", "hse06_gap_eV": 0.53, "r2scan_rvv10_gap_without_spin_orbit_coupling_eV": 0.16, "spin_orbit_coupling_included": true, "bare_ionisation_energy_eV": 4.84, "bare_electron_affinity_eV": 4.31}, "film": {"formula": "MgGeAs2", "space_group": "I-42d", "lattice_lengths_A": [5.944, 5.944, 11.071], "face": "(001)", "cells_in_the_ending": 1, "outer_planes_before_relaxing": "As, MgGe at 1.4 Å, As₂ at 2.8 Å (the cut goes through a plane of As₂, and leaves it partly filled, with As)", "on_the_relaxed_bare_face": "each element's outermost atom lies at a depth of 0.0 Å for As, 1.0 Å for Ge and 1.3 Å for Mg", "note": "The lattice lengths are the unstrained crystal's, and the bare levels the strained film's.", "hse06_gap_eV": 1.51, "r2scan_rvv10_gap_without_spin_orbit_coupling_eV": 1.25, "spin_orbit_coupling_included": true, "bare_ionisation_energy_eV": 5.4, "bare_electron_affinity_eV": 3.88}, "fit": "1 cell of MgGeAs₂(001) on 1 of Cu₂CdGeTe₄(001), with [010] along [100], in 37.9 Å² and 64 atoms; the film is strained by +3.5% and +3.5% in the plane and −5.1% along its normal", "values": {"valence_offset_eV": -0.26, "conduction_offset_eV": 0.73, "work_of_separation_J_per_m2": 0.66, "shortest_distance_across_A": 2.39, "interface_dipole_eV": 0.3, "alignment": "straddling (type I), with the lower conduction edge in Cu₂CdGeTe₄ and the higher valence edge in Cu₂CdGeTe₄"}, "standard_errors": {}, "definitions": {"valence_offset_eV": "The film's valence edge less the substrate's.", "conduction_offset_eV": "The film's conduction edge less the substrate's.", "work_of_separation_J_per_m2": "The energy to part the interface into two relaxed slabs, with the film still strained.", "shortest_distance_across_A": "The shortest distance between an atom of the substrate and one of the film.", "interface_dipole_eV": "How far joining raises the film's levels against the substrate's, from where a common vacuum level puts them."}, "search": ["the learned potential PET-MAD, with D3's dispersion, relaxed 32 placings, and has a work of separation of 0.66 J/m² for this one", "Cu₂CdGeTe₄ ends, before relaxing and in one cell of its face, in Cu, Te₂ at 1.3 Å, CdGe at 3.0 Å (the cut goes through a plane of Cu₂, and leaves it partly filled, with Cu)", "MgGeAs₂ ends, before relaxing and in one cell of its face, in As, MgGe at 1.4 Å, As₂ at 2.8 Å (the cut goes through a plane of As₂, and leaves it partly filled, with As)"], "other_endings": [], "bonding": "shortest distance across 2.39 Å (Ge–Cu, the film's atom first); contacts within 1.17 times their covalent radii and 0.7 Å of both atoms' shortest: Ge–Cu 2.6 per nm² at 2.39 Å, As–Te 5.3 per nm² at 2.61–2.97 Å, Mg–Cu 2.6 per nm² at 2.89 Å, Mg–Te 2.6 per nm² at 3.15 Å", "structure": {"cell_A": [[6.153, 0.0, 0.0], [0.0, 6.153, 0.0], [0.0, 0.0, 57.6]], "symbols": "Cu Te Te Cd Ge Te Te Cu Cu Te Te Cd Ge Te Te Cu Cu Te Te Cd Ge Te Te Cu Cu Te Te Cd Ge Te Te Cu As Mg Ge As As Mg Ge As As Mg Ge As As Mg Ge As As Mg Ge As As Mg Ge As As Mg Ge As As Mg Ge As", "substrate_atoms": 32, "positions_from_the_learned_potential_A": [[3.08, 0.03, 6.94], [1.26, 4.59, 6.98], [4.93, 1.58, 6.98], [3.07, 3.07, 8.55], [6.15, 6.15, 8.67], [4.67, 4.69, 10.28], [1.47, 1.46, 10.28], [0.0, 3.08, 11.61], [3.08, 0.0, 11.61], [4.53, 1.63, 12.95], [1.63, 4.53, 12.95], [0.0, 0.0, 14.6], [3.08, 3.08, 14.6], [1.63, 1.63, 16.24], [4.53, 4.53, 16.24], [3.08, 0.0, 17.58], [0.0, 3.08, 17.58], [1.45, 4.7, 18.92], [4.7, 1.45, 18.92], [3.08, 3.08, 20.56], [0.0, 0.0, 20.56], [4.7, 4.7, 22.21], [1.45, 1.45, 22.21], [0.0, 3.08, 23.55], [3.08, 0.0, 23.55], [4.54, 1.58, 24.92], [1.59, 4.58, 24.89], [6.13, 6.15, 26.65], [2.91, 2.95, 26.5], [1.96, 1.2, 28.35], [4.85, 3.94, 28.11], [5.78, 1.77, 29.2], [5.44, 1.12, 50.66], [1.31, 0.38, 49.29], [5.02, 2.64, 49.04], [3.07, 1.75, 47.9], [0.09, 4.47, 47.99], [4.64, 6.14, 46.64], [1.57, 3.13, 46.56], [2.94, 4.64, 45.27], [0.2, 1.57, 45.27], [4.65, 3.1, 43.96], [1.57, 0.03, 43.96], [0.03, 4.81, 42.65], [3.11, 1.39, 42.65], [1.57, 3.1, 41.33], [4.65, 0.03, 41.34], [6.02, 1.56, 40.02], [3.28, 4.64, 40.02], [1.57, 0.02, 38.7], [4.65, 3.1, 38.71], [3.11, 1.73, 37.39], [0.03, 4.47, 37.39], [4.64, 0.03, 36.08], [1.57, 3.1, 36.08], [2.93, 4.67, 34.81], [0.2, 1.57, 34.76], [4.66, 3.18, 33.49], [1.56, 6.15, 33.45], [0.01, 4.83, 32.05], [3.13, 1.43, 32.27], [1.65, 3.03, 30.82], [4.78, 0.34, 30.81], [3.15, 4.96, 29.82]], "relaxed_positions_A": [[3.08, 0.03, 6.94], [1.26, 4.59, 6.98], [4.93, 1.58, 6.98], [3.07, 3.07, 8.55], [6.15, 6.15, 8.67], [4.67, 4.69, 10.28], [1.47, 1.46, 10.28], [0.0, 3.08, 11.61], [3.08, 0.0, 11.61], [4.53, 1.63, 12.95], [1.63, 4.53, 12.95], [0.0, 0.0, 14.6], [3.08, 3.08, 14.6], [1.63, 1.63, 16.24], [4.53, 4.53, 16.24], [3.08, 0.0, 17.58], [0.0, 3.08, 17.58], [1.45, 4.7, 18.92], [4.7, 1.45, 18.92], [3.08, 3.08, 20.56], [0.0, 0.0, 20.56], [4.7, 4.7, 22.21], [1.45, 1.45, 22.21], [0.0, 3.08, 23.55], [3.08, 0.0, 23.55], [4.52, 1.6, 24.92], [1.59, 4.59, 24.88], [6.1, 6.14, 26.63], [2.86, 2.93, 26.53], [2.02, 1.06, 28.38], [4.86, 3.9, 28.12], [5.8, 1.68, 29.15], [5.43, 1.11, 50.69], [1.3, 0.36, 49.31], [5.0, 2.62, 49.06], [3.06, 1.73, 47.93], [0.08, 4.45, 48.01], [4.62, 6.13, 46.66], [1.56, 3.11, 46.59], [2.93, 4.62, 45.3], [0.19, 1.55, 45.3], [4.63, 3.08, 43.98], [1.56, 0.01, 43.99], [0.02, 4.79, 42.67], [3.09, 1.38, 42.67], [1.55, 3.09, 41.36], [4.63, 0.01, 41.36], [6.0, 1.55, 40.04], [3.26, 4.63, 40.05], [1.55, 0.01, 38.73], [4.63, 3.09, 38.73], [3.09, 1.72, 37.42], [0.01, 4.45, 37.42], [4.63, 0.01, 36.1], [1.56, 3.09, 36.11], [2.9, 4.65, 34.82], [0.18, 1.56, 34.77], [4.65, 3.19, 33.52], [1.55, 6.15, 33.47], [0.0, 4.83, 32.07], [3.12, 1.44, 32.28], [1.6, 2.99, 30.84], [4.76, 0.33, 30.82], [3.15, 4.89, 29.84]], "largest_force_eV_per_A": 0.027}, "notes_on_the_results": {"known_limit": "Our DFT code often warns that a k-mesh, which is shifted off Γ, lacks the crystal's symmetry. For 107 bulk crystals with that warning, the HSE06 gaps were within 0.1 eV of VASP's. Its effect on the slabs is untested. ", "warnings": ["Cu₂CdGeTe₄'s bare levels, and so the dipole, are those of its partly filled plane, and may be far from a real surface's. So may the line-up, where the crystals hardly bond.", "MgGeAs₂'s bare levels, and so the dipole, are those of its partly filled plane, and may be far from a real surface's. So may the line-up, where the crystals hardly bond.", "The joined cell has rearranged, moving an atom of Cu in Cu₂CdGeTe₄ by 1.5 Å, and another search could end elsewhere.", "Alone, the slab of Cu₂CdGeTe₄ has rearranged, moving an atom of Cu by 1.3 Å. Its bare levels are that slab's, and the work is measured against it.", "Alone, the slab of MgGeAs₂ has rearranged, moving an atom of As by 1.6 Å. Its bare levels are that slab's, and the work is measured against it."]}, "run_times": ["structure search with the learned potential PET-MAD and D3 (64 atoms): 130 s on 16 vCPUs (AMD EPYC).", "r²SCAN+rVV10 potentials and edges of a bulk crystal in our DFT code, 2 runs (8 atoms): 6 to 7 s each on 16 vCPUs (AMD EPYC).", "HSE06 band edges of a bulk crystal in our DFT code, 2 runs (8 atoms): 21 to 37 s each on 16 vCPUs (AMD EPYC).", "r²SCAN+rVV10 relaxation of a slab in our DFT code, 3 runs (32 to 64 atoms): 65 to 364 s each on 16 vCPUs (AMD EPYC, Intel Xeon).", "r²SCAN+rVV10 single point of a slab in our DFT code, 3 runs (32 to 64 atoms): 21 to 181 s each on 16 vCPUs (AMD EPYC, Intel Xeon)."]}